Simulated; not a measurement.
{"title": "Diffusion of I through ZrN, as an interstitial", "series": ["I in conducting nitrides, between the sites", "Light impurities in ZrN, between the sites"], "method": "Plane-wave PAW DFT in VASP 6.6.1, in a neutral periodic cell of the ideal crystal, of fixed size, with no spin–orbit coupling. The supercells have no spin, though PBEsol tested the guest's main structures for a moment. The learned potentials PET-OMat-S 1.0 and PET-MAD-S 1.6 proposed structures and shaped the optimiser's steps, and give none of the values. r²SCAN relaxed them with quicker settings: a coarse 2×2×2 k-mesh, a smearing of 0.2 eV, a cutoff of 400 eV, and softer PAW datasets, some with fewer semicore shells. Those also gave the guest's force constants, by central differences with the host held still. Its final energies are single points at 500 eV, with the recommended or harder datasets, on a 6×6×6 mesh in the coarse mesh's density (Harris's energy), extrapolated from a smearing of 0.1 eV to none. For those each structure was given any symmetry that it had within 0.1 Å, and stretched to those datasets' lattice, which was relaxed at 800 eV. r²SCAN+rVV10, PBEsol and RPBE gave single points at those structures on the coarse mesh, stretched to each one's own lattice (for r²SCAN+rVV10 only to first order, by the pressure), and take r²SCAN's correction for the mesh and its force constants. Each relaxed its own gases and elements.", "search": "Between them the potentials found 24 forms and tried 242 paths. r²SCAN's runs on those that could matter numbered 31 for single points, 4 for relaxations and 5 for searches for saddles. Each new saddle that converged was followed down to its ends. Twenty random cases were searched again, harder and from another seed but with the same potentials. They gave no path that was over 0.02 eV (1%) lower. The guest may push out a host atom that stays near, but the crystal has no other defect. In a real film, grain boundaries are often much faster than the lattice.", "definitions": "A migration barrier is the highest saddle of the lowest path found on which the guest can travel without end in those directions, over its lowest form. Directions are on the conventional cell's three axes. The diffusivity is a lone interstitial's, from harmonic transition-state theory for each hop found, summed over the crystal's network of them. It counts only the guest's own vibrations, and leaves out the host's, tunnelling, recrossing, expansion, melting and changes of phase. The theory fails where a barrier is under a few kT, and an error of 0.1 eV is 0.75 decades at 400 °C. The activation energy and D₀ are those of the tangent to ln D against 1/kT. The permeability is the interstitials' steady flux times a film's thickness, with 1 bar of each named gas on one side and no guest on the other. It assumes a dilute solution, surfaces in equilibrium with the gases, and that no compound of the guest forms, so under a reactive gas it's only a coefficient, to be scaled down to the guest's real activity. A relaxation volume is the defect's swelling of the crystal at a fixed shape: the rise in the cell's pressure times its volume, over the bulk modulus for an even scaling of the perfect crystal. A free crystal's can differ much where the crystal is anisotropic or its atoms shift under pressure, and a small one even in sign. The strain energy is roughly what the even swelling would release, and hasn't been taken off.", "known_errors": "We found no sound measurement for this sort of guest and host, so these values are unchecked. In tests, a still finer mesh moved barriers by up to 0.04 eV (3%) in eight cases, harder datasets at 600 eV by up to 0.01 eV (1%) in six, and a self-consistent density by as much in five. The fine mesh's own correction can be 0.2 eV (about 10%), so the path that the coarse one chose may not be quite the lowest. The cell's size wasn't tested. Relaxation volumes come from the coarse mesh, and were up to 12% off for five interstitials, and probably about 20% for copper's vacancy, though one doubtful test gave 50%. A hop that seemed to lie well under the highest had only one single point, which can miss its top.", "doubts": ["Some of these results are doubtful; see the notes after them."], "host": {"name": "ZrN", "structure": "rock salt", "space_group": "Fm-3m (225)", "r²SCAN lattice constants, Å": [4.586, 4.586, 4.586], "r²SCAN bulk modulus, under a uniform stretch with no relaxation, GPa": 263, "supercell": "128 sites, about 13 Å or more from their images", "formation energy, eV per atom": {"r²SCAN": -1.94, "r²SCAN+rVV10": -2.03, "PBEsol": -1.94, "RPBE": -1.55}, "r²SCAN mean Bader charges, e": {"Zr": 1.96, "N": -1.96}}, "traps": "In r²SCAN, the N vacancy binds this guest by 5.90 eV. In r²SCAN, the Zr vacancy binds this guest by 6.20 eV. With vacancies in equilibrium, r²SCAN has at most about 10^-27 of the guests as interstitials at 400 °C. So a measured diffusivity would be that much lower, unless the guest moves faster with vacancies, which wasn't calculated. Such traps lower the effective diffusivity, but not the steady permeation by interstitials.", "values": {"migration barrier in all three dimensions, eV": {"static": {"r²SCAN": 3.53, "r²SCAN+rVV10": 3.58, "PBEsol": 3.51, "RPBE": 3.24}, "with zero-point energies": {"r²SCAN": 3.52, "r²SCAN+rVV10": 3.56, "PBEsol": 3.5, "RPBE": 3.23}}, "agreement": "r²SCAN, r²SCAN+rVV10, PBEsol and RPBE put the lowest static barrier from 3.24 to 3.58 eV, a spread of 10% of r²SCAN's value.", "diffusivity": {"log₁₀ D, with D in m²/s": {"100 °C": {"r²SCAN": -54.8, "r²SCAN+rVV10": -55.4, "PBEsol": -54.5, "RPBE": -50.9}, "400 °C": {"r²SCAN": -33.6, "r²SCAN+rVV10": -33.9, "PBEsol": -33.4, "RPBE": -31.4}, "800 °C": {"r²SCAN": -23.7, "r²SCAN+rVV10": -23.9, "PBEsol": -23.6, "RPBE": -22.4}}, "activation energy at 400 °C, eV": {"r²SCAN": 3.53, "r²SCAN+rVV10": 3.58, "PBEsol": 3.51, "RPBE": 3.24}, "log₁₀ D₀ at 400 °C, with D₀ in m²/s": {"r²SCAN": -7.1, "r²SCAN+rVV10": -7.1, "PBEsol": -7.1, "RPBE": -7.1}}, "log₁₀ of the permeability, in atoms m⁻¹ s⁻¹": {"under I₂": {"100 °C": {"r²SCAN": -203.0, "r²SCAN+rVV10": -202.0, "PBEsol": -200.7, "RPBE": -195.4}, "400 °C": {"r²SCAN": -104.8, "r²SCAN+rVV10": -104.2, "PBEsol": -103.5, "RPBE": -100.5}, "800 °C": {"r²SCAN": -59.2, "r²SCAN+rVV10": -58.8, "PBEsol": -58.3, "RPBE": -56.5}}, "under HI and H₂": {"100 °C": {"r²SCAN": -204.7, "r²SCAN+rVV10": -203.6, "PBEsol": -202.5, "RPBE": -196.6}, "400 °C": {"r²SCAN": -105.9, "r²SCAN+rVV10": -105.3, "PBEsol": -104.7, "RPBE": -101.4}, "800 °C": {"r²SCAN": -60.0, "r²SCAN+rVV10": -59.6, "PBEsol": -59.2, "RPBE": -57.2}}}}, "the lowest form, in r²SCAN": {"form": "The guest is on a site of N, 0.06 Å from its centre. An atom of N (3.8 Å from the guest) lies off the sites, or shares one.", "guest's nearest atoms' distances, Å": {"Zr": [2.63, 2.63, 2.63, 2.65, 2.65, 2.65], "N": [3.21, 3.23, 3.23, 3.26, 3.26, 3.29, 3.29, 3.3, 3.3, 3.31, 3.31, 3.34]}, "guest's Bader charge, e": -0.82, "guest's Bader volume, Å³": 22.6, "quanta of the guest's vibrations, meV": [27, 28, 29], "relaxation volume, Å³": 37.7, "strain energy of the fixed cell, eV": 0.76, "atoms around the guest (x y z from it, Å)": "Zr -0.13 -0.13 2.62; Zr -0.07 2.63 -0.09; Zr 2.63 -0.07 -0.09; Zr -2.65 -0.06 -0.01; Zr -0.06 -2.65 -0.01; Zr -0.07 -0.07 -2.65; N 2.27 2.27 -0.02; N -0.22 2.47 2.08; N 2.47 -0.22 2.08; N 2.25 -0.03 -2.36; N -0.03 2.25 -2.36; N 2.29 -2.36 -0.04; N -2.36 2.29 -0.04; N -0.04 -2.35 -2.32; N -2.35 -0.04 -2.32; N -2.37 -0.05 2.31; N -0.05 -2.37 2.31; N -2.36 -2.36 -0.02"}, "the highest saddle for travel in all three dimensions, in r²SCAN": {"on a hop in which": "an atom of N moves 1.6 Å and the guest moves 1.54 Å", "form": "The guest lies 1.32 Å from the nearest site, which is one of Zr. Sites with no atom of their own within 0.7 Å: Zr (1.3 Å from the guest), N (1.5 Å from the guest). An atom of N (2.4 Å from the guest) lies off the sites, or shares one. An atom of Zr (2.4 Å from the guest) lies off the sites, or shares one.", "guest's nearest atoms' distances, Å": {"N": [2.36, 2.5, 2.5, 2.85], "Zr": [2.44, 2.57, 2.57, 2.72]}, "guest's Bader charge, e": -0.38, "guest's Bader volume, Å³": 20.2, "quanta of the guest's vibrations across the path, meV": [26, 32], "relaxation volume, Å³": 41.2, "strain energy of the fixed cell, eV": 0.9, "atoms around the guest (x y z from it, Å)": "N -1.05 1.05 1.83; Zr -1.20 1.20 -1.75; N -0.69 -2.09 -1.18; N 2.09 0.69 -1.18; Zr -0.64 -2.05 1.41; Zr 2.05 0.64 1.41; Zr 1.77 -1.77 -1.07; N 1.80 -1.80 1.29; Zr -2.93 0.57 1.18; Zr -0.57 2.93 1.18; N -3.09 0.58 -1.11; N -0.58 3.09 -1.11"}, "path": {"about": "These hops can be repeated without end, with any steps between forms that differ by under 0.35 Å, which are taken to have no barrier and aren't listed. Energies here are r²SCAN's with the quicker settings, which can be 0.1 eV or more off, over form A, which is the lowest. A form with no energy wasn't fully relaxed in DFT, and its shape may be a learned potential's.", "forms": {"A": {"energy, eV": 0.0, "form": "The guest is on a site of N, 0.06 Å from its centre. An atom of N (3.8 Å from the guest) lies off the sites, or shares one.", "guest's nearest atoms' distances, Å": {"Zr": [2.63, 2.63, 2.63, 2.65, 2.65, 2.65], "N": [3.21, 3.23, 3.23, 3.26, 3.26, 3.29, 3.29, 3.3, 3.3, 3.31, 3.31, 3.34]}}, "B": {"energy, eV": 0.45, "form": "The guest is on a site of N, 0.04 Å from its centre. Site with no atom of its own within 0.7 Å: N (3.3 Å from the guest). An atom of N (2.5 Å from the guest) lies off the sites, or shares one. An atom of N (3.9 Å from the guest) lies off the sites, or shares one.", "guest's nearest atoms' distances, Å": {"N": [2.5, 3.24, 3.25, 3.25, 3.25, 3.25], "Zr": [2.62, 2.62, 2.63, 2.63, 2.68, 2.68]}}, "C": {"energy, eV": 0.48, "form": "The guest is on a site of N, 0.35 Å from its centre. An atom of N (2.4 Å from the guest) lies off the sites, or shares one.", "guest's nearest atoms' distances, Å": {"N": [2.4, 3.02, 3.02, 3.02], "Zr": [2.54, 2.54, 2.54, 2.71, 2.71, 2.71]}}, "D": {"energy, eV": null, "form": "The guest lies 1.2 Å from the nearest site, which is one of Zr. Site with no atom of its own within 0.7 Å: Zr (1.2 Å from the guest). An atom of Zr (2.4 Å from the guest) lies off the sites, or shares one.", "guest's nearest atoms' distances, Å": {"N": [2.35, 2.37, 2.37, 2.86], "Zr": [2.45, 2.62, 2.62, 2.63]}}}, "hops": [{"from": "A", "to": "B", "top, eV": null, "note": "No saddle was shown to join these forms. The path is a learned potential's or a straight one, which DFT checked only by single points."}, {"from": "B", "to": "C", "top, eV": null, "note": "No saddle was shown to join these forms. The path is a learned potential's or a straight one, which DFT checked only by single points."}, {"from": "C", "to": "D", "in which": "an atom of N moves 1.6 Å and the guest moves 1.54 Å", "top, eV": 3.59}, {"from": "D", "to": "C", "in which": "an atom of N moves 1.6 Å and the guest moves 1.54 Å", "top, eV": 3.59}, {"from": "C", "to": "B", "top, eV": null, "note": "No saddle was shown to join these forms. The path is a learned potential's or a straight one, which DFT checked only by single points."}, {"from": "B", "to": "A", "top, eV": null, "note": "No saddle was shown to join these forms. The path is a learned potential's or a straight one, which DFT checked only by single points."}]}, "notes_on_the_results": {"doubts": ["In the lowest interstitial at least one of the host's atoms has left its own site, which may take a high barrier. The values assume that such an atom stays near, though it may go off altogether and leave the guest with a vacancy. By the quicker settings, the guest in the undisturbed crystal lies about 3.7 eV higher, and would have a higher solution energy, a stronger binding to vacancies and perhaps a lower barrier, by up to that much.", "The fixed cell holds 0.76 eV of strain with the lowest interstitial, and in a larger one its energy would probably be lower by half of that or more.", "The fixed cell holds 0.90 eV of strain with the highest saddle, and in a larger one its energy would probably be lower by half of that or more.", "So high a barrier has many rival paths, and may be too high."]}, "run_times": ["a perfect crystal, relaxed in r²SCAN in VASP, 3 runs (2 atoms): 53 to 218 s each on 32 vCPUs (AMD EPYC).", "a perfect crystal, relaxed in PBEsol in VASP, 2 runs (2 atoms): 59 to 96 s each on 32 vCPUs (AMD EPYC).", "a perfect crystal, relaxed in RPBE in VASP, 2 runs (2 atoms): 71 to 82 s each on 32 vCPUs (AMD EPYC).", "a perfect crystal, relaxed in r²SCAN+rVV10 in VASP, 2 runs (2 atoms): 97 to 293 s each on 32 vCPUs (AMD EPYC, Intel Xeon).", "a reference gas, relaxed in r²SCAN in VASP, with its vibrations, 4 runs (2 atoms): 191 to 381 s each on 16 vCPUs (AMD EPYC, Intel Xeon).", "a reference gas, relaxed in PBEsol in VASP, with its vibrations, 4 runs (2 atoms): 65 to 195 s each on 16 vCPUs (AMD EPYC).", "a reference gas, relaxed in RPBE in VASP, with its vibrations, 4 runs (2 atoms): 65 to 185 s each on 16 vCPUs (AMD EPYC).", "a reference gas, relaxed in r²SCAN+rVV10 in VASP, with its vibrations, 4 runs (2 atoms): 435 to 1,448 s each on 16 vCPUs (AMD EPYC, Intel Xeon).", "single points in r²SCAN and r²SCAN+rVV10 in VASP, with Bader charges by critic2, and r²SCAN's levels on the fine mesh, 3 runs (128 to 129 atoms): 5,369 to 13,373 s each on 32 vCPUs (AMD EPYC).", "a PBEsol single point in VASP, on the coarse mesh, 3 runs (128 to 129 atoms): 1,013 to 1,195 s each on 16 vCPUs (AMD EPYC).", "a RPBE single point in VASP, on the coarse mesh, 3 runs (128 to 129 atoms): 791 to 1,371 s each on 16 vCPUs (AMD EPYC, Intel Xeon).", "a search for forms and paths with the learned potential PET-OMat-S 1.0, which only proposes structures (129 atoms): 3,348 s on 8 vCPUs (Intel Xeon).", "a search for forms and paths with the learned potential PET-MAD-S 1.6, which only proposes structures (129 atoms): 4,333 s on 8 vCPUs (Intel Xeon).", "the choice of the next runs, with any further paths from the learned potential PET-OMat-S 1.0, 11 runs: 2 to 6 s each on 4 vCPUs (AMD EPYC, Intel Xeon).", "a r²SCAN single point in VASP, to screen a proposed structure, 31 runs (129 atoms): 823 to 1,684 s each on 16 vCPUs (AMD EPYC, Intel Xeon).", "a r²SCAN relaxation in VASP, with the guest's force constants, 4 runs (129 atoms): 3,267 to 4,196 s each on 32 vCPUs (AMD EPYC, Intel Xeon).", "a r²SCAN search for a saddle in VASP, with the guest's force constants and a descent to its ends, 5 runs (129 atoms): 5,714 to 30,826 s each on 32 vCPUs (AMD EPYC, Intel Xeon).", "PBEsol single points in VASP, with and without spin, 2 runs (129 atoms): 2,767 to 2,962 s each on 16 vCPUs (AMD EPYC)."]}